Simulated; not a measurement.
{"reaction": "Ru(PhEt) + SiH4 → RuH(PhEt)(SiH3)", "what": "Oxidative addition in the gas: the metal inserts into the Si–H bond of SiH4.", "abbreviations": {"PhEt": "ethylbenzene, C8H10"}, "about": "One reaction of two uncharged molecules in the gas. The first is a precursor for atomic layer or chemical vapour deposition, a fragment of one or the product of its earlier exchanges, and the other a co-reactant, etchant, by-product or radical that it may meet. Such reactions run where doses overlap, and are only analogues of those on a surface. The reaction was listed by rule, so the same pair may react faster in another way, and its molecules may never have been made. Each is taken as a monomer, though some, such as BH3 and many of Al's, dimerise. Formulas show which atoms are joined, and no multiple bonds.", "method": {"program": "PySCF 2.15.1, in Gaussian basis sets with density fitting. Elements beyond Kr have scalar-relativistic core potentials, and lighter ones no relativity.", "search": "The learned potential OrbMol-v2 searched each molecule's shapes, conformers and spins. It sought the path from random guesses with the bonds half made, and by drawing the free molecules together, and followed each saddle down on both sides. Isomers of one complex are taken to interconvert freely.", "structures": "The lowest few forms of each molecule and the lowest path's saddles were relaxed in ωB97X-D3(BJ), in def2-TZVP with def2-SVP on C and H. So were that path's intermediates, and the reactants' complex and the deepest one where the potential binds them by over 34 kJ/mol, in one whole spin. That functional also gave the harmonic vibrations (by finite differences), the dipoles, the Mayer bond orders and the Hirshfeld charges, whose free atoms are spherical, spin-restricted Hartree–Fock ones. A structure that is marked as repeated is ωB97X-V's instead, as are its vibrations.", "energies": "Single points on those structures in def2-TZVPD, with no counterpoise correction. ωB97M-V is the main method, and each molecule has the spin that is lowest in it. Open shells are unrestricted, and so is a singlet saddle, pair's complex or molecule with a partly filled d shell, where ωB97X-D3(BJ) finds that lower. Those states were tested for stability only in that functional, from which the others start. The d⁰ molecules of Cr, Ru and Os were tested too, unless a doubt says otherwise, but are taken as open shells only where all four functionals prefer that by 8 kJ/mol or more, since exact exchange favours it. Other singlet molecules are restricted and untested. r²SCAN has no exact exchange, and usually puts barriers too low. Spin–orbit coupling is left out, but for the levels of free O, OH and halogen atoms, which are from separate first-order PBE0 runs in our DFT code.", "thermal_terms": "Ideal gases at 1 bar, of rigid rotors with unscaled harmonic vibrations, each in one conformer. The entropy of modes under about 100 cm⁻¹ is damped by Grimme's formula. All the methods share these terms.", "rates": "Transition-state theory from the free reactants over each saddle, with Eckart's tunnelling. That is in series with their meeting, as hard spheres 5 Å across, and with the products' parting, by detailed balance with such a meeting (or for a single product, with its falling apart at kT/h). They're forward rates, in the limit of high pressure, with any complex in a steady state. An error of 10 kJ/mol changes one eightfold at 300 °C. The shared entropies' error can be tenfold too, and isn't in the spread."}, "known_errors": ["Against measurements on small molecules, ωB97M-V missed three of our five marks. Its reaction enthalpies are off by 7 kJ/mol on average (8%) in 27 cases with no transition metal, which passed, and by 20 (24%) in 14 with one, which missed. Its 16 rates of abstraction are off threefold on average, which passed. Its 12 other rates are off twentyfold, and their changes between like cases by 106%, which missed. The worst are its only two of transition metals: Ti(NMe2)4 with NH3 is ten million times too slow, for no known reason, and Fe(CO)4 with H2, which changes spin, 20,000 times too fast. Its 20 activation energies are off by 7 kJ/mol (42%), which missed. In that order CCSD(T), which lacks that Ti case, is off by 6%, 16%, elevenfold, eightfold and 21%. Four more cases have no calculated rate. Nearly all the rates are of silanes and germanes, and none is of Mo, W, Ru, Rh or Ir, nor of an exchange between centres, a silylation, an addition to an oxo or a transfer of O.", "In 47 random cases with a rate, most of them small, a separate search from other random starts gave one over ten times higher in 1 (2%), by 300,000 times, and over ten times lower in 2.", "DFT refines only the potential's lowest saddle for a stage, unless that fails. "], "molecules": {"Ru(PhEt)": {"repeated": "So it was repeated in ωB97X-V, which gave any structure and vibrations here. ", "spin": "triplet", "other_spins_over_it_kJ_mol": {"singlet, as one determinant that mixes spins (⟨S²⟩ is 1.01 in ωB97M-V), so the pure spin's gap can be twice this": {"ωB97M-V": 33.5, "PW6B95-D3(BJ)": 30.1, "PBE0-D3(BJ)": 32.8, "r²SCAN-D4": 36.8}}, "charges_e": ["Ru +0.20"], "dipole_D": 0.59, "symmetry_number": 1}, "SiH4": {"spin": "singlet", "reacting_bonds": ["Si–H 1.48 Å, order 0.96"], "charges_e": ["Si +0.29"], "dipole_D": 0.0, "symmetry_number": 12}, "RuH(PhEt)(SiH3)": {"spin": "singlet", "reacting_bonds": ["Ru–Si 2.34 Å, order 0.94", "Ru–H 1.61 Å, order 0.80"], "charges_e": ["Ru +0.25"], "dipole_D": 4.73, "symmetry_number": 1}}, "the_parted_bond_in_the_product": "Si–H 2.27 Å, order 0.14", "of_which_zero_point_kJ_mol": 9.9, "reaction_entropy_at_298_K_J_mol_K": -152.6, "paths": [{"whole_spin": "singlet", "tries": 208, "path": "The lowest found, which DFT didn't confirm whole, so it has no rate. A lower one may exist.", "stages": [{"repeated": "So it was repeated in ωB97X-V, which gave any structure and vibrations here.", "no_saddle_in_DFT": "The potential has one between the reactants' complex and the product. DFT converged one from it, but its descents didn't reach those minima.", "electronic_energy_of_the_potentials_saddle_over_the_free_reactants_kJ_mol": {"ωB97M-V": 41.0, "PW6B95-D3(BJ)": 33.9, "PBE0-D3(BJ)": 39.8, "r²SCAN-D4": 42.7, "range": "8.8 kJ/mol, 22% of their mean size", "signs": "agree"}}]}, {"whole_spin": "triplet", "tries": 76, "path": "The lowest found. A lower one may exist.", "stages": [{"no_barrier": "On the potential the free reactants can fall together into the product with no barrier. ωB97X-D3(BJ) single points at 26 places on that approach, from -2 to -124 kJ/mol over those molecules in their lowest spins, show none over 4 kJ/mol, though one between two of them wouldn't show, and that functional and basis tend to bind more than ωB97M-V does."}]}], "rates": {"whole_spin": "triplet", "no_saddle": "The methods enter only by the reaction's free energy, so their agreement says nothing of the rate's error.", "°C": [100, 200, 300, 400], "log10_rate_constant_cm3_per_molecule_and_s": {"hard spheres": [-9.4, -9.3, -9.3, -9.3]}, "ωB97M-V_log10_chance_per_collision": [0.0, 0.0, 0.0, 0.0], "ωB97M-V_limited_at_300_°C_by": "the reactants' meeting, so this is only a ceiling, and the need to line up can make the real rate far lower"}, "doubts": ["A single product has to lose its energy in collisions, so at a reactor's low pressure the rate can be far lower, or the product may fall apart in another way.", "Some of these results are doubtful; see the notes after them."], "notes_on_the_results": {"doubts": ["The rate is the triplet path's, which the products in their lowest spins can reach only by a change of spin. That crossing wasn't calculated, and can make it far slower, unless they can first form in that spin at little cost."]}, "run_times": ["search over shapes, conformers and spins, with the learned potential OrbMol-v2, 3 runs (5 to 24 atoms): 13 to 203 s each on 4 vCPUs (AMD EPYC, Intel Xeon).", "ωB97X-D3(BJ) relaxations and vibrations, and single points in four functionals, in PySCF, 4 runs (19 to 24 atoms): 2,020 to 4,061 s each on 16 vCPUs (AMD EPYC, Intel Xeon).", "ωB97X-D3(BJ) relaxations and vibrations, and single points in four functionals, in PySCF (5 atoms): 24 s on 4 vCPUs (AMD EPYC).", "search for a reaction's path, with the learned potential OrbMol-v2, 3 runs (24 atoms): 915 to 1,216 s each on 16 vCPUs (AMD EPYC).", "ωB97X-D3(BJ) saddle search and vibrations, and single points in four functionals, in PySCF (24 atoms): 13,758 s on 8 vCPUs (AMD EPYC).", "ωB97X-V saddle search and vibrations, and single points in four functionals, in PySCF (24 atoms): 31,334 s on 32 vCPUs (AMD EPYC).", "ωB97X-D3(BJ) single points along a path, in PySCF (24 atoms): 2,278 s on 8 vCPUs (AMD EPYC).", "ωB97X-V relaxations and vibrations, and single points in four functionals, in PySCF (19 atoms): 1,352 s on 32 vCPUs (AMD EPYC)."]}